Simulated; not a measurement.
{"property": "local vibrational modes of a defect", "host": "wurtzite GaN", "formula": "GaN", "defect": "F on a site of N paired with Mn on a site of Ga", "symbol": "F_N–Mn_Ga", "charge": "+2", "space_group_of_the_host": "P6_3mc", "series": ["Local modes of F on a site of N paired with another defect, in wurtzite GaN", "Local modes of F_N–Mn_Ga in wurtzite GaN, by charge", "Local modes of F_N–Mn_Ga(+2) across hosts"], "method": "Every value is calculated by DFT, and not measured, in the plane-wave PAW program VASP 6.6.1, and is in the meta-GGA r²SCAN unless it's under another method's name. The cell has 72 sites, on the lattice of r²SCAN in our DFT code, with one mean-value k-point, a cutoff of 500 eV and the PAW files F_GW_new, Ga_d_GW, Mn_pv and N_GW_new. Its charge has a uniform background, and its forces no correction for that. Each run began with a rough one in PBEsol, from neutral atoms, whose mismatch in charge can set off a BRMIX warning there. The form and spin that it starts from were the lowest at this charge in HSE06, in a search of many sites, shapes and spins in our DFT code, on an earlier build, in which this charge is stable for some Fermi levels. That leaves out states whose carrier spreads into the host's bands. Such a search misses a lower form in about 4% of cases. r²SCAN relaxed that start, and moved the light atom (F#1) by ±0.02 Å along three axes. The other force constants began as the perfect supercell's in r²SCAN, with guessed springs for new bonds. Those that a local mode needs were then calculated, by further moves along it, until at least 95% of it lay along calculated moves. That analysis is by our own code. To compare methods, the screened hybrid HSE06 and the GGAs PBEsol and RPBE were each set to relax the defect in that cell, and to move one light atom there along its stiffest axis. All keep that one lattice. Each method's own would change its values. There is no dispersion term, spin–orbit coupling, temperature or zero-point expansion of the lattice.", "lab_check": "For modes of heavier atoms, r²SCAN passed a check against 45 measured lines in semiconductors, with none in an oxide. It found no mode for one. Its harmonic values of the rest were 2.0% off on average and 9% at worst, and its changes between defects in one host were 8% off, with the right sign in 269 of the 270 that were over 3%. HSE06 was about 2% off, and PBEsol and RPBE 3 to 4% too low. Over both H and heavier atoms, 45 isotope shifts were 4.6% off. Most of the measured lines were read in abstracts, reviews and tables, and no mode in a gap of the host's bands was among them.", "known_error": "In 95 defects in oxides, nitrides and other crystals with wide gaps, a cell of about twice this size changed local modes by 0.5% on average and 2.6% at most, but for one that relaxed otherwise. A 2×2×2 k-mesh changed those of about 120 defects by 0.2% on average and 3% at most. Harder PAW files at 950 eV changed 115 defects' modes by 0.5% on average and 7% at most. Moving every atom changed three defects' by at most 0.2%. A mode near a band's edge can count as local in one cell and not in another, and one can be missed if it's weakly localised, above all in a gap, or if it lies mostly on a displaced neighbour. Under 1,000 cm⁻¹ HSE06's values, which come from its forces, are now and then rough. ", "definitions": "A local mode here lies outside the perfect crystal's phonon bands (over 1% above their top, or in a gap and 2.5% clear of them), and has at least 30% of its kinetic energy on the light atoms and their neighbours. The defect's other atoms may have modes of their own, which are given apart, and only where they were calculated and lie over 2% above the bands. The point group is that of the atoms within about 3 Å of the defect, to 0.05 Å. Modes that it makes degenerate are given as one, at their mean, since the cell's shape and its k-points can split them, and can lower the point group too. Wavenumbers are harmonic unless they're called anharmonic, and are for each element's commonest isotope. Whether a mode shows in infrared absorption or Raman scattering isn't calculated. A light atom's force constants and own wavenumbers are with every other atom held, along its three principal axes, and aren't lines of a spectrum. Its quartiles are those of the wavenumbers among which its kinetic energy along that axis is shared once all atoms move. Inside the host's bands these are rough, since they rest mostly on the perfect crystal's force constants, and are no sharp lines. A small v is a vacancy.", "structure_in_r²SCAN": {"shape": "One F lies on a 4-fold site of N, with 3 Ga at 2.15 to 2.19 Å and 1 Mn at 2.29 Å. One Mn lies on a 4-fold site of Ga, with 3 N at 1.90 to 1.92 Å and 1 F at 2.29 Å. Those two atoms are 2.29 Å apart.", "point_group": "Cs", "atoms_Å": {"F#1": "0.000 0.000 0.000", "Ga#2": "-1.693 1.084 0.758", "Ga#3": "0.098 -2.014 0.754", "Ga#4": "0.093 0.044 -2.185", "Mn#5": "1.893 1.086 0.685"}, "largest_force_left_eV/Å": 0.009}, "electrons_in_r²SCAN": {"net_spin_μB": 4, "moments_in_the_atoms'_spheres_μB": {"Mn#5": 3.67}, "least_gap_within_one_spin_at_the_k_point_eV": 0.74, "energies_of_other_net_spins_above_it_unrelaxed_eV": {"2 μB": 1.15, "6 μB": 1.76}}, "top_of_the_host's_phonon_bands_in_r²SCAN": "742 cm⁻¹, from the force constants of a perfect cell of 156 sites. Those lack the long-range field of the longest longitudinal optical waves, which may lie higher, or in a gap. Without that field a gap among the optical bands can also close, and a mode in it then isn't listed.", "local_modes": "In r²SCAN none was found about F#1, whose motion is shared among the host's own modes, or only weakly localised.", "light_atoms_in_r²SCAN": [{"atom": "F#1", "neighbours_Å": {"Ga#2": 2.148, "Ga#3": 2.153, "Ga#4": 2.187, "Mn#5": 2.288}, "principal_axes": [{"axis": "-0.15 -0.90 -0.41", "force_constant_eV/Å²": 4.34, "own_wavenumber_cm⁻¹": 249, "quartiles_cm⁻¹": [230, 250, 250]}, {"axis": "0.94 -0.26 0.22", "force_constant_eV/Å²": 4.28, "own_wavenumber_cm⁻¹": 247, "quartiles_cm⁻¹": [230, 240, 250]}, {"axis": "-0.31 -0.35 0.88", "force_constant_eV/Å²": 4.07, "own_wavenumber_cm⁻¹": 241, "quartiles_cm⁻¹": [220, 230, 240]}]}], "own_wavenumber_of_F#1_along_its_stiffest_axis": {"by_method_cm⁻¹": {"r²SCAN": 249, "HSE06": 241, "PBEsol": 234, "RPBE": 253}, "methods'_range_as_%_of_their_mean": 7.8}, "bonds_by_method_Å": {"mean from F#1 to Ga#2, Ga#3 and Ga#4": {"r²SCAN": 2.163, "HSE06": 2.177, "PBEsol": 2.165, "RPBE": 2.166}}, "host_crystal": {"primitive_cell_Å": ["3.1839 0.0000 0.0000", "-1.5920 2.7574 0.0000", "0.0000 0.0000 5.1846"], "supercell_matrices": {"72 sites": [[-2, 1, 1], [2, -1, 1], [3, 3, 1]]}}, "run_times": ["r²SCAN relaxation, force constants and local modes, in VASP, in the small cell (72 atoms): 1,696 s on 16 vCPUs (AMD EPYC).", "HSE06 relaxation and displacements, in VASP, in the small cell (72 atoms): 8,187 s on 32 vCPUs (AMD EPYC).", "PBEsol relaxation and displacements, in VASP, in the small cell (72 atoms): 1,000 s on 16 vCPUs (Intel Xeon).", "RPBE relaxation and displacements, in VASP, in the small cell (72 atoms): 870 s on 16 vCPUs (AMD EPYC).", "r²SCAN single point at another spin, in VASP, in the small cell, 2 runs (72 atoms): 218 to 244 s each on 16 vCPUs (AMD EPYC, Intel Xeon)."]}